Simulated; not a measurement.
{"subject": "a clean grain boundary", "material": "TiN (rock salt)", "boundary": "Σ7 (111) twist boundary", "method": "Plane-wave PAW DFT in our DFT code, at 0 K, without vibrations or spin–orbit coupling. The cell is a periodic bicrystal of 154 atoms, with two equivalent boundaries about 14 Å apart. r²SCAN relaxed its atoms (to 0.01 eV/Å, from a shaken start in place of the program's test for saddles) and its third vector, with the other two held at r²SCAN's bulk lattice. The boundary's energy is the bicrystal's excess over the perfect crystal, on the same k-points in the plane. The work of separation is the energy to part one boundary into two faces in the same repeat, so it has no plastic work and no larger reconstruction. The faces are as the cut leaves them, and may keep part of the boundary. r²SCAN relaxed the faces on a coarser mesh, and their energy is on the bicrystal's. The values in PBEsol and RPBE are single points on r²SCAN's structures, scaled evenly to each method's own bulk volume. The bicrystal's mesh has 72 k-points, a Gaussian smearing of 0.15 eV is extrapolated to none, and the smooth cutoff's middle is 510 eV in r²SCAN, 480 eV in PBEsol and 480 eV in RPBE. The search for lower electronic states was on for these energies.", "search": "Potentials only proposed the structures. 1,866 trials, many with annealing, varied the grains' slide and the boundary's number of atoms, in one coincidence cell alone, at the crystal's own composition. Most ran on the learned potential NEP89, and the learned potential PET-MAD ranked the best. The first two searches, which were independent, ended on the same energy. r²SCAN relaxed 5 candidates, and this is the lowest that ended soundly, or the simplest within 0.003 J/m² plus 0.7% of it. The cut is the weakest that the potential found among 129 flat and wavy ones, with the two weakest compared in r²SCAN.", "lab_check": "Our energies of conducting compounds' boundaries have no lab check, as we found no usable measurement.", "our_tests": "These are of samples from all our crystals. Of 62 boundaries searched again, about three times as long and from other seeds, 4 fell by 3 to 5% in energy and no other by over 1%. In 30, grains 1.7 times as thick changed the energy by 1.3% on average (at most 6.5%), and the excess volume by 0.03 Å (10% of its mean). Relaxing 13 again, with no symmetry and the program's own tolerances and test for saddles, left 12 within 0.5%, while one grain of the other transformed. On six, VASP's r²SCAN was within 3% of our DFT code's in the work of separation, and in the energy within 4%, or 0.003 J/m² for a twin of 0.02.", "doubts": ["Its work of separation is an upper bound, as a larger repeat or a further search may find a weaker cut."], "geometry": {"disorientation_deg": 38.2, "lower_grain's_directions": {"x": "[3-2-1]", "y": "[14-5]"}, "r²SCAN_lattice_constants_A": [4.232, 4.232, 4.232], "in_series": ["twist on (111), at 38.2° (the twist angle)"]}, "boundary_energy_J_m2": {"r²SCAN": 1.746, "PBEsol": 1.81, "RPBE": 1.507}, "work_of_separation_J_m2": {"r²SCAN": 4.43, "PBEsol": 4.65, "RPBE": 3.42}, "agreement": "The methods agree on the sign of the boundary's energy, and span 17% of r²SCAN's value. The methods agree on the sign of the work of separation, and span 28% of r²SCAN's value.", "r²SCAN_plain_faces": {"about": "r²SCAN relaxed the perfect crystal's slab, 14 Å thick or more and in its smallest repeat, at the flat cut on this plane that the potential found weakest. Where the grains' planes differ, it's the mean of their two slabs. They weren't rebuilt, and here lie well above the faces that the boundary's own cut leaves. The work to those faces is the work of that cleaving less the boundary's energy.", "work_of_cleaving_the_perfect_crystal_J_m2": 7.12, "work_of_separation_to_those_faces_J_m2": 5.37}, "r²SCAN_form": {"about": "A bond joins unlike atoms within 2.64 Å, so any between like atoms go uncounted. An atom is disturbed if its nearest shells, of twelve or more atoms, lie, as a root mean square, over a tenth of the shortest bond from their places in either grain. A hole's radius is the distance from its middle to the nearest nucleus. Counts are for one boundary.", "excess_volume_A3_per_A2": 0.23, "repeat_in_coincidence_cells": 1, "repeat's_area_A2": 54.3, "the_boundary's_plane_is": "no mirror or glide plane", "disturbed_atoms_per_nm2": 51.6, "net_bonds_missing_per_nm2": 11.1, "bonds_cut_in_separation_per_nm2": 33.2, "shortest_distances_A": {"bicrystal": {"N–N": 2.68, "N–Ti": 1.88, "Ti–Ti": 2.71}, "bulk": {"N–N": 2.99, "N–Ti": 2.12, "Ti–Ti": 2.99}}, "roomiest_hole's_radius_A": {"bicrystal": 1.86, "bulk": 1.83}}, "r²SCAN_sites": {"about": "The 12 most disturbed of the boundary's unlike sites, and then the bulk's.", "columns": ["element", "height_over_the_boundary_A", "in_each_repeat", "bonds", "shortest_bond_A", "mean_bond_A", "voronoi_volume_A3", "bader_charge_e"], "rows": [["N", 0.76, 1, 6, 1.97, 2.22, 10.6, -1.74], ["Ti", -0.65, 1, 5, 2.04, 2.11, 10.5, 1.7], ["Ti", -0.53, 1, 6, 2.02, 2.18, 10.4, 1.7], ["N", 0.73, 1, 6, 2.08, 2.19, 10.5, -1.77], ["Ti", -0.71, 1, 5, 1.97, 2.1, 10.5, 1.68], ["Ti", -0.74, 1, 5, 1.92, 2.12, 10.7, 1.69], ["N", 1.02, 1, 4, 1.88, 1.97, 10.8, -1.65], ["N", 0.88, 1, 5, 1.96, 2.1, 10.5, -1.71], ["N", 0.82, 1, 5, 2.02, 2.1, 10.4, -1.74], ["Ti", -0.83, 1, 4, 1.88, 1.98, 11.0, 1.66], ["N", 0.9, 1, 4, 1.92, 2.02, 10.6, -1.69], ["Ti", -0.71, 1, 5, 1.96, 2.12, 10.5, 1.72], ["Ti", "bulk", null, 6, 2.12, 2.12, 9.5, 1.83], ["N", "bulk", null, 6, 2.12, 2.12, 9.5, -1.83]]}, "r²SCAN_other_forms": [{"repeat_in_coincidence_cells": 1, "boundary_energy_J_m2": 1.772, "excess_volume_A3_per_A2": 0.23}, {"repeat_in_coincidence_cells": 1, "boundary_energy_J_m2": 1.773, "excess_volume_A3_per_A2": 0.23}], "r²SCAN_structure": {"about": "The relaxed bicrystal, in Cartesian Å. One boundary lies at z = 13.67, and the other at about 0.", "cell": [[7.918, 0.0, 0.0], [3.959, 6.857, 0.0], [1.796, 2.503, 27.339]], "atoms": ["Ti 11.10 6.83 0.68", "Ti 5.91 5.67 0.80", "Ti 8.81 4.71 0.80", "Ti 6.54 2.88 0.86", "Ti 1.45 1.71 0.86", "Ti 3.59 3.77 0.89", "Ti 4.24 0.80 0.98", "N 8.22 3.08 1.97", "N 7.63 6.03 1.99", "N 5.95 1.16 1.99", "N 10.48 5.09 2.01", "N 5.34 4.09 2.02", "N 3.11 2.11 2.02", "N 4.79 7.00 2.09", "Ti 9.37 6.34 3.21", "Ti 4.23 5.39 3.22", "Ti 7.61 1.48 3.22", "Ti 7.08 4.43 3.23", "Ti 9.88 3.39 3.23", "Ti 4.80 2.46 3.23", "Ti 2.55 0.48 3.25", "N 8.77 4.74 4.46", "N 6.51 2.78 4.46", "N 11.03 6.70 4.46", "N 4.25 0.81 4.46", "N 3.67 3.76 4.47", "N 5.93 5.71 4.47", "N 1.41 1.79 4.47", "Ti 4.81 7.02 5.69", "Ti 10.46 5.07 5.70", "Ti 5.93 1.14 5.70", "Ti 8.21 3.10 5.70", "Ti 7.63 6.04 5.71", "Ti 5.38 4.07 5.71", "Ti 3.11 2.13 5.72", "N 7.07 4.41 6.91", "N 4.24 5.39 6.91", "N 6.50 7.35 6.91", "N 9.90 3.43 6.91", "N 9.33 6.37 6.91", "N 7.63 1.47 6.91", "N 4.81 2.45 6.92", "Ti 8.76 4.72 8.10", "Ti 6.49 2.79 8.11", "Ti 4.25 0.81 8.11", "Ti 3.67 3.76 8.12", "Ti 5.94 5.72 8.12", "Ti 1.42 1.79 8.12", "Ti 11.03 6.70 8.13", "N 10.46 5.07 9.35", "N 8.21 3.10 9.35", "N 5.94 1.15 9.35", "N 7.63 6.04 9.36", "N 4.81 7.01 9.36", "N 5.37 4.07 9.36", "N 3.11 2.12 9.36", "Ti 9.33 6.37 10.57", "Ti 7.07 4.39 10.59", "Ti 9.92 3.46 10.59", "Ti 4.80 2.42 10.59", "Ti 4.27 5.38 10.60", "Ti 7.65 1.46 10.60", "Ti 6.46 7.37 10.61", "N 11.04 6.71 11.73", "N 6.54 2.76 11.81", "N 8.77 4.74 11.81", "N 1.40 1.76 11.81", "N 5.93 5.70 11.83", "N 8.20 7.68 11.83", "N 3.66 3.77 11.85", "Ti 7.64 6.05 12.84", "Ti 8.29 3.09 12.93", "Ti 10.42 5.15 12.96", "Ti 5.34 3.98 12.96", "Ti 3.07 2.15 13.02", "Ti 9.92 8.05 13.02", "Ti 4.74 6.88 13.14", "N 4.63 2.16 14.40", "N 10.82 6.86 14.41", "N 10.16 3.86 14.43", "N 5.77 7.97 14.49", "N 5.15 5.10 14.55", "N 7.30 3.07 14.57", "N 7.99 5.98 14.69", "Ti 11.93 8.27 15.65", "Ti 8.54 4.34 15.67", "Ti 9.11 7.31 15.67", "Ti 6.26 6.32 15.68", "Ti 3.44 5.35 15.70", "Ti 2.87 2.38 15.71", "Ti 5.70 3.39 15.72", "N 6.27 1.74 16.90", "N 4.57 6.64 16.90", "N 9.09 2.71 16.91", "N 9.66 5.66 16.91", "N 4.00 3.71 16.92", "N 7.42 7.62 16.93", "N 6.84 4.68 16.94", "Ti 7.98 5.98 18.12", "Ti 10.79 6.97 18.13", "Ti 7.39 3.04 18.13", "Ti 5.70 7.94 18.13", "Ti 10.23 4.02 18.13", "Ti 4.58 2.08 18.14", "Ti 5.13 5.01 18.14", "N 2.88 2.39 19.36", "N 3.43 5.34 19.36", "N 8.53 4.35 19.36", "N 11.93 8.27 19.36", "N 6.27 6.31 19.36", "N 9.10 7.29 19.36", "N 5.71 3.38 19.37", "Ti 4.00 3.70 20.57", "Ti 9.10 2.72 20.58", "Ti 7.40 7.62 20.58", "Ti 6.84 4.68 20.58", "Ti 10.23 8.59 20.58", "Ti 4.57 6.64 20.58", "Ti 9.67 5.66 20.59", "N 7.96 5.98 21.79", "N 4.57 2.06 21.80", "N 7.40 3.05 21.80", "N 5.70 7.95 21.80", "N 5.14 5.01 21.80", "N 10.80 6.97 21.80", "N 10.24 4.02 21.80", "Ti 8.54 4.35 23.02", "Ti 9.09 7.28 23.02", "Ti 3.44 5.34 23.02", "Ti 11.93 8.27 23.03", "Ti 6.28 6.32 23.03", "Ti 2.88 2.39 23.03", "Ti 5.69 3.38 23.04", "N 6.83 4.67 24.22", "N 10.21 8.60 24.23", "N 9.67 5.65 24.24", "N 4.58 6.65 24.25", "N 4.01 3.70 24.25", "N 7.40 7.62 24.26", "N 9.10 2.72 24.25", "Ti 7.97 5.97 25.44", "Ti 10.80 6.98 25.45", "Ti 10.23 4.01 25.46", "Ti 7.41 3.04 25.48", "Ti 8.52 8.91 25.49", "Ti 5.13 5.02 25.49", "Ti 5.70 7.95 25.51", "N 5.69 3.38 26.47", "N 6.37 6.29 26.59", "N 8.52 4.26 26.61", "N 11.86 8.25 26.67", "N 11.43 5.50 26.73", "N 2.85 2.50 26.75", "N 9.04 7.20 26.76"]}, "notes_on_the_results": {"doubts": ["In r²SCAN, PBEsol and RPBE the cleaved cell is spin-polarised."]}, "run_times": ["search for the boundary's low forms, on the learned potential NEP89 (in LAMMPS) and the learned potential PET-MAD, 2 runs: 1,172 to 1,265 s each on 16 vCPUs (AMD EPYC).", "r²SCAN relaxation of the bulk, in our DFT code (2 atoms): 16 s on 16 vCPUs (AMD EPYC).", "r²SCAN relaxation of one form of the boundary, with single points of it and of the perfect crystal, in our DFT code, 5 runs (140 to 178 atoms): 288 to 3,019 s each on 32 vCPUs (AMD EPYC, AMD EPYC 9755, Intel Xeon).", "r²SCAN single points of the bicrystal and the perfect crystal, in our DFT code, 3 runs (140 to 154 atoms): 772 to 923 s each on 32 vCPUs (Intel Xeon).", "search for the weakest cut, on the learned potential PET-MAD (154 atoms): 141 s on 16 vCPUs (AMD EPYC).", "r²SCAN relaxation and single point of the cleaved cell, in our DFT code, 2 runs (154 atoms): 6,216 to 15,642 s each on 32 vCPUs (AMD EPYC 9755, Intel Xeon).", "PBEsol relaxation of the bulk, in our DFT code (2 atoms): 14 s on 16 vCPUs (AMD EPYC).", "PBEsol single points of the bicrystal and the perfect crystal, in our DFT code (154 atoms): 310 s on 32 vCPUs (AMD EPYC).", "PBEsol single point of the cleaved cell, in our DFT code (154 atoms): 1,443 s on 32 vCPUs (Intel Xeon).", "RPBE relaxation of the bulk, in our DFT code (2 atoms): 17 s on 16 vCPUs (AMD EPYC).", "RPBE single points of the bicrystal and the perfect crystal, in our DFT code (154 atoms): 1,112 s on 32 vCPUs (Intel Xeon).", "RPBE single point of the cleaved cell, in our DFT code (154 atoms): 1,015 s on 32 vCPUs (AMD EPYC).", "search for the perfect crystal's weakest flat cut, on the learned potential PET-MAD (12 atoms): 17 s on 8 vCPUs (AMD EPYC).", "r²SCAN relaxation and single point of the cleaved cell, in our DFT code (12 atoms): 278 s on 8 vCPUs (Intel Xeon)."]}